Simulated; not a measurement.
{"formula": "Mo5N6", "space_group": "P6_3/mcm", "property": "Bader charges", "method": {"name": "r²SCAN, with Bader's analysis of the density", "program": "our DFT code", "known_error": "In our tests on over 100 crystals, our DFT code's and VASP's mean charges of an element differed by 0.01 e in the median, and by about 0.3 e at most, in perchlorates, where our DFT code's match a calculation with all the electrons."}, "notes": ["Sites are numbered by element in the order of the structure's list, and are given only where an element's atoms differ by 0.05 e or more.", "A Bader charge is not an oxidation state: in a salt it's usually smaller, and in an alloy it also counts how the atoms share the space.", "Our own script averages the atoms' charges, and gives any maximum of the density on a bond between two like atoms of a non-metal or metalloid to those atoms.", "Electrons between the atoms, as in an electride, count as an atom's unless the density has a maximum there."], "structure": {"cell": {"a": 4.878, "c": 11.124}, "sites": [["Mo", "2a", 0, 0, 0.25], ["Mo", "4c", "1/3", "2/3", 0.25], ["Mo", "4d", "1/3", "2/3", 0], ["N", "12k", 0.3337, 0, 0.1311]], "relaxed_in": "r²SCAN", "starting_structure": "a guess, made by putting other elements into another crystal's structure, and relaxing or resizing it with learned potentials"}, "values": {"mean_charges_e": {"Mo": 1.62, "N": -1.35}, "charges_of_unlike_sites_e": {"Mo1": 1.68, "Mo2": 1.63, "Mo3": 1.59}, "mean_basin_volumes_Å3": {"Mo": 10.8, "N": 10.1}}, "ground_state": {"method": "r²SCAN", "program": "our DFT code", "energy_above_hull_meV_per_atom": 0, "magnetic_order": "none"}, "run_times": {"this_property": ["Our DFT code, r²SCAN single point with Bader charges (22 atoms, 500 k-points): 14 s on 16 vCPUs (AMD EPYC)."]}}